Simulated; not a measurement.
{"formula": "K2PdAt4", "space_group": "P4/mmm", "property": "effective masses", "method": {"name": "r²SCAN+rVV10 without spin–orbit coupling or phonons, as the bare bands' conductivity masses, averaged over each edge's carriers at 300 K", "program": "The DFT code and BoltzTraP2 26.3.1"}, "notes": ["A carrier's mass is the harmonic mean over directions.", "The distance to the next band is the least at one k-point, among the states within 0.1 eV of the edge.", "Spin–orbit coupling on its heavy atoms can change the masses markedly.", "The remaining notes are on the crystal's structure and ground state.", "Nearly all the compounds of At from which the hull is built are copies of like elements' compounds, so a missing competing phase is likelier than usual.", "Spin–orbit coupling, left out unless a result names it, is strong in At. In our r²SCAN tests it raised four astatides' formation energies by 0.2 eV per At atom, lowered KAtF₄'s by as much, and narrowed the astatides' gaps by up to 0.9 eV.", "The ground state's two gaps alone don't show whether spin–orbit coupling has inverted the bands.", "With spin–orbit coupling a gap in r²SCAN+rVV10 is usually too narrow, unless the bands are inverted, so it needn't be nearer the real one than the gap without."], "caution": "Some of these results are doubtful; see the notes after them.", "values": {"electron_mass_mₑ": 0.46, "electron_masses_by_direction_mₑ": {"in the ab plane": 0.32, "along c": 3.4}, "electron_density_of_states_mass_mₑ": 0.68, "effective_density_of_conduction_states_at_300_K_per_cm3": 1.4e+19, "conduction_bottom_at": "M", "distance_to_the_next_conduction_band_eV": 4.01, "hole_mass_mₑ": 0.61, "hole_masses_by_direction_mₑ": {"in the ab plane": 0.43, "along c": 4.0}, "hole_density_of_states_mass_mₑ": 0.86, "effective_density_of_valence_states_at_300_K_per_cm3": 2e+19, "valence_top_at": "Z", "distance_to_the_next_valence_band_eV": 0.5}, "structure": {"cell": {"a": 8.126, "c": 4.624}, "sites": [["K", "2e", 0, 0.5, 0.5], ["Pd", "1a", 0, 0, 0], ["At", "4j", 0.2375, 0.2375, 0]], "relaxed_in": "r²SCAN+rVV10", "starting_structure": "a guess, made by putting other elements into another crystal's structure, with its cell estimated from like compounds, by learned potentials and a fit to DFT's volumes"}, "ground_state": {"method": "r²SCAN+rVV10", "program": "dft", "energy_above_hull_meV_per_atom": 60, "magnetic_order": "none"}, "notes_on_the_results": {"notes": ["With spin–orbit coupling the valence top is at Γ, so the holes' masses may differ from these.", "The gap of these bands, 0.38 eV, is well under HSE06's with spin–orbit coupling, 0.66, so their edges may be other states than the real ones, or have other shapes.", "The remaining notes are on the crystal's structure and ground state.", "In r²SCAN+rVV10, a gap as narrow as this crystal's is often half the real one, or less."], "on_the_method": {"known_error": "These bands' gap is far from HSE06's, which our tests don't cover, and a light band's mass can then be off by a factor of two or more."}}, "run_times": {"this_property": ["r²SCAN+rVV10 single point with band energies, 2 runs (7 atoms, 72 k-points): 26 s (bands at 15 k-points) and 32 s (bands at 30 k-points) on 4 vCPUs (Intel Xeon).", "r²SCAN+rVV10 single point with band energies, 4 runs (7 atoms, 72 k-points): from 18 s (bands at 195 k-points) to 55 s (bands at 320 k-points) on 16 vCPUs (Intel Xeon), summing to 2.2 min.", "BoltzTraP2, band interpolation and Boltzmann transport (7 atoms, 4 bands, 435 irreducible k-points): 19 s on 4 vCPUs (AMD EPYC).", "Together these used 41 vCPU-minutes."]}}